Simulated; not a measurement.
{"property": "binding of a point defect to a dislocation", "host": "Au", "host_structure": "fcc", "dislocation": "1/2⟨110⟩ 60° dislocation", "burgers_vector": "1/2⟨110⟩, 2.89 Å long", "line": "⟨110⟩", "glide_plane": "{111}", "defect": "Ta in place of Au", "series": ["Substitutes for Au, and its vacancy, at the 1/2⟨110⟩ 60° dislocation in Au, by defect", "Ta in place of Au at the dislocations of Au, by dislocation", "Substitutional Ta at the 1/2⟨110⟩ 60° dislocation in fcc elements, by host"], "definition": "The defect's energy in the perfect crystal less that at its best place found at the core, each over the same cell without it, so that a positive value means attraction. The defect is defined by the atoms added and removed, and may take any shape.", "cell": "A periodic cell of 630 atoms, 8.7 Å long along the line, has two straight dislocations of opposite sign. Each lies 22 Å from the nearest other, and the cell was strained to cancel its mean normal stresses across the line, which leaves shear stresses of up to 0.6 GPa. Like dislocations repeat every 44 Å on a glide plane, which makes a split or spread core narrower than a lone one. One dislocation takes the defect.", "method": "Plane-wave PAW DFT in our DFT code, at 0 K, with no vibrations or spin–orbit coupling. Every run has a cutoff of 330 eV (the middle of its fade, and below the program's default for many elements), with our DFT code's larger frozen core for Au, and Gaussian smearing of 0.25 eV. PBEsol relaxed the structures, at its own lattice. The values in r²SCAN and RPBE are single points on those, scaled to each one's own volume. Each supercell's energy follows our DFT code's search for lower electronic states, magnetic ones included. The reference is a perfect supercell of 243 atoms with the same length along the line. Forces are under 0.02 eV/Å, with the atoms over 12 Å across the line from the defect held, on a 1×1×2 k-mesh that is shifted by a quarter step. Half-shifted meshes of 2×2×7 and 3×3×7 in the two cells, run from the same moments with no new search, change PBEsol's binding by -0.06 eV, which is added to each method's value. They also decide between places within 0.08 eV.", "search": "At the core the learned potential PET-MAD made 41 relaxations, from unlike sites and from random leaps. DFT relaxed 6 structures: the lowest of those and some sites picked for their strain or bonding. The perfect crystal was searched likewise, with 1 in DFT.", "known_errors": "This kind of calculation narrowly missed its check against measurements. r²SCAN gave 9 of 13 bindings within a factor of 1.5 (median error 18%), while H in Al, N in Fe, O in Ta and Ag in Al were 36 to 70% too weak. Differences between like cases had 13 of 16 signs right, but a median error of 53%, where 50% was allowed. That covers only the hosts Al, Fe, Ni, Cu, Ag, Ta and W. In a test with embedded-atom potentials, this cell bound a vacancy 15% more strongly in Al and 26% more strongly in Cu than a cell over twice as wide. In 5 DFT repeats, a line at least half as long again changed the binding by 0.015 eV (3%) on average. In 11 random cases, a search twice as wide and from another seed changed none by over 0.03 eV (3%). On nine bindings in Al, Cu, Mo and W, eight of them in smaller cells, r²SCAN in VASP differed by 0.012 eV (2%) on average, and by at most 0.035 eV (9%). On 27 in Al, Nb and Ta it differed by 0.029 eV (4%) on average, and most for Fe, whose moments differed too: by 0.12 eV (14%) in Ta, and by 0.23 eV in Nb, where our DFT code found no binding. In 58 tests of r²SCAN, PBEsol and RPBE on small cells, these settings gave forces within 0.5% of those at 600 eV with the default cores.", "doubts": ["Some of these results are doubtful; see the notes after them."], "binding_energy_eV": {"PBEsol": -0.04, "r²SCAN": -0.05, "RPBE": -0.05}, "agreement": "All find repulsion. They span 0.01 eV, or 21% of their mean size.", "by_place": {"about": "PBEsol's binding at each unlike place that it relaxed, on the relaxations' mesh, plus the finer meshes' change of the best place's binding. So the other rows can be 0.1 eV off.", "columns": ["x from the core's middle (Å)", "y", "the clean site's volume (% over the crystal's)", "nearest atoms", "binding (eV)"], "rows": [[1.3, -0.2, -0.9, "12 Au at 2.76–2.96 Å", -0.04], [3.7, -0.2, -0.5, "12 Au at 2.73–2.96 Å", -0.02], [-15.5, 0.1, -0.1, "12 Au at 2.81–2.90 Å", -0.02, "between the dislocations"], [-5.8, -0.3, -1.2, "12 Au at 2.74–3.41 Å", -0.07], [-3.5, -0.3, -1.3, "11 Au at 2.74–2.90 Å", -0.09], [-3.2, 2.1, 4.7, "12 Au at 2.77–3.16 Å", -0.17]]}, "structures_in_PBEsol": {"about": "Of the main states. Atoms are given in Å from the guest, with z along the line, and at the core y normal to {111}. The crystal's nearest neighbours are 2.89 Å apart. A Löwdin charge depends on its basis, and suits only a comparison of the two places.", "clean_core": {"atoms_unlike_the_crystal's_by_common_neighbour_analysis_in_2.89_ang_of_line": {"hcp": 7, "other": 5}}, "at_the_core": {"ang_from_the_core's_middle": 1.3, "side": "the extra half-plane's (compressed)", "clean_site's_Voronoi_volume_percent_over_the_crystal's": -0.9, "nearest_atoms": "12 Au at 2.76–2.96 Å", "ang_off_its_site": 0.02, "host_atoms_that_moved_over_0.3_bonds": 0, "Lowdin_charge_e": -0.15, "moment_added_to_the_cell_muB": 0.0, "atoms": ["Ta 0.00 0.00 0.00", "Au 2.39 0.04 1.37", "Au -2.38 -0.03 -1.39", "Au -2.37 -0.04 1.47", "Au 2.39 0.04 -1.48", "Au 0.73 2.36 -1.34", "Au -0.01 0.02 -2.85", "Au 0.82 -2.37 1.34", "Au 0.00 0.00 2.86", "Au 0.72 2.36 1.50", "Au -1.59 -2.42 -0.03", "Au 0.81 -2.37 -1.51", "Au -1.81 2.34 0.08", "Au 3.28 -2.40 -0.16", "Au -1.61 -2.47 2.86", "Au -1.60 -2.47 -2.93", "Au -1.94 2.38 -2.83", "Au 3.42 2.45 0.33", "Au -1.94 2.37 2.98"]}, "in_the_perfect_crystal": {"nearest_atoms": "12 Au at 2.84–2.85 Å", "ang_off_its_site": 0.0, "host_atoms_that_moved_over_0.3_bonds": 0, "Lowdin_charge_e": -0.16, "moment_added_to_the_cell_muB": 0.0, "atoms": ["Ta 0.00 0.00 0.00", "Au -2.46 0.00 1.43", "Au 2.46 0.00 -1.43", "Au 0.82 -2.32 -1.43", "Au -0.82 2.32 1.43", "Au 2.47 -0.01 1.43", "Au -2.47 0.01 -1.43", "Au 0.81 -2.33 1.43", "Au -0.81 2.33 -1.43", "Au -1.65 -2.33 0.00", "Au 1.65 2.33 0.00", "Au -0.01 0.00 -2.85", "Au 0.01 0.00 2.85", "Au -1.68 -2.37 -2.91", "Au 1.68 2.37 2.91", "Au 3.36 -2.38 0.00", "Au -1.68 -2.38 2.91", "Au 1.68 2.38 -2.91", "Au -3.36 2.38 0.00"]}}, "notes_on_the_results": {"doubts": ["The defect is hardly bound or is repelled, so the value is only that of the best place tried, 1 Å from the core's middle, and would tend to zero farther out.", "The other methods borrow the main one's correction for the k-mesh. For this guest their difference from it changes between perfect supercells, so their bindings may be a tenth or more off."]}, "run_times": ["PBEsol relaxation of the host alone in the dipole's cell, with a search for lower electronic states, in our DFT code (630 atoms): 240 s on one H200.", "a search of a defect's sites and shapes, with the learned potential PET-MAD, 2 runs (243 to 630 atoms): 128 to 132 s each on 16 vCPUs (Intel Xeon).", "PBEsol relaxation of the defect in the dipole's cell, with a search for lower electronic states, in our DFT code, 6 runs (630 atoms): 176 to 225 s each on one H100.", "PBEsol single point of the host alone in the dipole's cell, on a finer mesh, in our DFT code (630 atoms): 78 s on one H200.", "PBEsol single point of the defect in the dipole's cell, on a finer mesh, in our DFT code, 3 runs (630 atoms): 158 to 177 s each on one H100.", "r²SCAN single point of the defect in the dipole's cell, with a search for lower electronic states, in our DFT code (630 atoms): 283 s on one H100.", "r²SCAN single point of the host alone in the dipole's cell, with a search for lower electronic states, in our DFT code (630 atoms): 214 s on one H100.", "RPBE single point of the defect in the dipole's cell, with a search for lower electronic states, in our DFT code (630 atoms): 165 s on one H100.", "RPBE single point of the host alone in the dipole's cell, with a search for lower electronic states, in our DFT code (630 atoms): 135 s on one H100.", "PBEsol relaxation of the host alone in the perfect supercell, with a search for lower electronic states, in our DFT code (243 atoms): 644 s on 16 vCPUs (AMD EPYC).", "PBEsol relaxation of the defect in the perfect supercell, with a search for lower electronic states, in our DFT code (243 atoms): 28 s on one H100.", "PBEsol single point of the host alone in the perfect supercell, on a finer mesh, in our DFT code (243 atoms): 26 s on one H100.", "PBEsol single point of the defect in the perfect supercell, on a finer mesh, in our DFT code (243 atoms): 26 s on one H100.", "r²SCAN single point of the defect in the perfect supercell, with a search for lower electronic states, in our DFT code (243 atoms): 39 s on one H100.", "r²SCAN single point of the host alone in the perfect supercell, with a search for lower electronic states, in our DFT code (243 atoms): 846 s on 16 vCPUs (AMD EPYC).", "RPBE single point of the defect in the perfect supercell, with a search for lower electronic states, in our DFT code (243 atoms): 26 s on one H100.", "RPBE single point of the host alone in the perfect supercell, with a search for lower electronic states, in our DFT code (243 atoms): 603 s on 16 vCPUs (AMD EPYC)."]}